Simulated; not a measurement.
{"formula": "ZnV2O2F8", "space_group": "P-1", "property": "lattice thermal conductivity", "of": {"temperature_K": 300}, "method": {"name": "the phonons' Boltzmann equation with three-phonon, four-phonon and isotope scattering, and wave-like tunnelling between branches, on forces from r²SCAN+rVV10", "program": "The DFT code, phono3py 4.13 and FourPhonon 1.3, with our own scripts for the force constants", "known_error": "Our test against measurement left out runs that failed such a check."}, "notes": ["The crystal is taken as perfectly ordered, and any mixing of its elements on one kind of site, as in a solid solution, would usually lower the conductivity, and greatly if their masses differ widely.", "An element's sites are numbered in the order in which the structure lists them.", "Wavevectors q are in the reciprocal axes of the conventional cell.", "The remaining notes are on the crystal's structure and ground state.", "In our tests on thirteen oxides of pentavalent V, the gap in r²SCAN was from 13% narrower than the measured one to 30% wider, and more often wider."], "caution": "Some of these results are doubtful; see the notes after them.", "structure": {"cell": {"a": 5.179, "b": 5.351, "c": 6.692, "alpha": 78.01, "beta": 80.04, "gamma": 74.88}, "sites": [["Zn", "1a", 0, 0, 0], ["V", "2i", 0.3657, 0.3536, 0.2285], ["O", "2i", 0.3658, 0.301, 0.4651], ["F", "2i", 0.1, 0.6567, 0.1935], ["F", "2i", 0.1221, 0.1752, 0.195], ["F", "2i", 0.3702, 0.9283, 0.8461], ["F", "2i", 0.3895, 0.4503, 0.8652]], "relaxed_in": "r²SCAN+rVV10", "starting_structure": "a guess, made by putting other elements into another crystal's structure, and relaxing or resizing it with learned potentials"}, "values": {"conductivity_W_per_m_K": null}, "ground_state": {"method": "r²SCAN+rVV10", "program": "dft", "energy_above_hull_meV_per_atom": 0, "magnetic_order": "none"}, "notes_on_the_results": {"notes": ["The conductivity isn't settled, since much of the heat would pass by tunnelling between modes, which this method overestimates in a crystal of weakly bound layers, chains or molecules.", "The solution itself came to 1.52 W/(m K), as a mean over directions. That and the figures below may be far off, and count as no values. The force constants were fitted to the forces in 142 randomly displaced supercells, with Born charges found by perturbation theory with r²SCAN.", "By direction, the solution came to 1.53 W/(m K) along a, 2.26 along b and 0.68 along c, and its principal values are 0.61, 1.50 and 2.44. The lowest lies 3° from the normal to a and b. The lowest isn't settled, since much of it is tunnelling between modes, which this method overestimates across weakly bound layers or chains.", "The heat capacity is 2.44 MJ/(m³ K). In displacements as large as classical thermal motion's, the cubic forces are 17% of the harmonic ones. The strongest bonds set that figure, which says little of a loosely held atom. Over all the modes, most of which carry little heat, the phonons' widths are on average 4.4% of their frequencies. Four-phonon collisions make 24% of the scattering of those that carry the heat.", "Half of the heat is carried by phonons below 51 cm⁻¹, and nine tenths below 335, in a spectrum that reaches 1142 and whose widest gap runs from 729 to 1106. Half is carried by free paths of over 6.2 nm, in modes that hold 2.0% of the heat capacity. Half is carried by phonons that are faster than 2.0 km/s, and half by those that live longer than 2.8 ps. These medians follow whichever modes still carry the heat, so more scattering can raise them.", "By frequency, in steps of 100 cm⁻¹ from zero, the shares of the heat are 74, 11, 4, 2, 1 and 4%, with 4% above 600. By branch, counted from the lowest at each wavevector, the first 6 carry 20, 27, 24, 2, 2 and 2%, and the other 33 together 23%.", "These are the 8 modes with the largest shares of the heat on this mesh of 693 wavevectors, each with its number of equivalent wavevectors, its frequency, speed and lifetime, and their joint share: branch 3 at q = (0, 1/9, 0), ×2, 36 cm⁻¹, 4.9 km/s, 9.3 ps, 2.5%; branch 3 at q = (1/11, 0, 0), ×2, 27 cm⁻¹, 4.8 km/s, 7.7 ps, 1.6%; branch 2 at q = (0, 1/9, 0), ×2, 20 cm⁻¹, 2.9 km/s, 16 ps, 1.6%; branch 3 at q = (0, 1/9, 1/7), ×2, 37 cm⁻¹, 4.3 km/s, 6.5 ps, 1.3%; branch 3 at q = (1/11, 0, 1/7), ×2, 27 cm⁻¹, 4.3 km/s, 5.6 ps, 1.0%; branch 3 at q = (1/11, 1/9, 0), ×2, 31 cm⁻¹, 3.9 km/s, 6.0 ps, 0.9%; branch 2 at q = (1/11, 0, 0), ×2, 15 cm⁻¹, 2.8 km/s, 13 ps, 0.9%; branch 2 at q = (0, 0, 1/7), ×2, 15 cm⁻¹, 2.1 km/s, 16 ps, 0.8%. The modes nearest Γ also stand for the longer waves that the mesh misses, so their shares, and those of the lowest frequencies, depend on the mesh. The four-phonon rates are sampled at random, so the lifetime and share of a mode that is scattered mostly that way can be far off.", "It would be 31% higher without four-phonon scattering, the same with one isotope of each element, and 2% lower by relaxation times, which treat every collision as resisting the flow. Tunnelling between modes gives 21% of it, or 0.32 W/(m K), which is left out of the shares of the heat above. Our own correction for the longest sound waves, which phono3py's mesh samples poorly, gives 8% of the conductivity. In grains of 100 nm, whose walls scatter every phonon, it is 1.39 W/(m K), or 91% as much. That includes 0.32 W/(m K) of tunnelling, which was calculated again with the walls' scattering added to the modes' widths. Of the heat in those grains, tunnelling aside, half is carried below 55 cm⁻¹ and nine tenths below 384, and the lowest three branches carry 69%. Tunnelling isn't calculated again for the mean values without four-phonon scattering and with one isotope of each element, but is held at 0.32 W/(m K).", "By the fitted force constants, the lowest optical mode at Γ is 71 cm⁻¹, with 87% of its kinetic energy on F (39% on F1 and 19% on F2) and 11% on O; and the lowest mode of the waves that double the cell, at q = (0, 0, 1/2), is 22 cm⁻¹, moving the atoms mostly along a, with 43% of its kinetic energy on F (11% on F3 and 11% on F2), 29% on V and 19% on Zn. Under 40 cm⁻¹ the fit can be off by tens of cm⁻¹, and can hide a weak instability. A mode can be low because its atoms are heavy, so these shares needn't show which atom is held most loosely.", "At 300 K its phonons are strongly damped. Heat then also shifts their frequencies, which is left out, and can change the value by a third or more.", "In its harmonic spectrum, by frozen waves, a mode at Γ or on the zone's boundary is too soft, beside the calculation's noise, to be sure of its frequency or that it's real.", "The remaining notes are on the crystal's structure and ground state.", "The crystal's relaxation moved far from the starting structure."]}, "run_times": {"this_property": ["Drawing of randomly displaced supercells: 3 s on 4 vCPUs (AMD EPYC).", "r²SCAN+rVV10 single point, 40 runs: from 12 s (39 atoms, 4 k-points) to 21 s (39 atoms, 2×2×2 k-mesh) on 4 vCPUs (AMD EPYC), summing to 11 min.", "r²SCAN+rVV10 single point, 106 runs: from 6 s (39 atoms, 9 k-points) to 19 s (65 atoms, 2×2×2 k-mesh) on 16 vCPUs, summing to 16 min.", "r²SCAN DFPT permittivity and Born charges with their ground state (13 atoms, 60 k-points, further k-points of its own for the field's response): 17 s on 16 vCPUs (AMD EPYC).", "phono3py and FourPhonon, phonon Boltzmann transport with three-phonon scattering and randomly sampled four-phonon processes, after a fit of force constants to given forces (13 atoms, 693 three-phonon q-points): 8.2 min on 16 vCPUs (Intel Xeon).", "Together these used 7.4 vCPU-hours."]}}